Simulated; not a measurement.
{"series": "Reactions with Zn(C2H5)2 in the gas: exchange of ligands, by its Zn–C2H5, at a precursor's Br", "what_changes": "the precursor, which may be a fragment of one or the product of its earlier exchanges, and may never have been made", "about": "These values are gathered from the members' own records, and the series may have further members that aren't given here. A pair of members is compared in the methods that have both. The methods disagree on it if two put it in opposite orders, each by more than any stated margin, and it's otherwise too close to tell if one is within that margin. Signs are counted likewise. A percentage is null where the mean size is within the margin. Agreement between methods doesn't show that they're right.", "quantities": [{"quantity": "the reaction's enthalpy at 298 K, in kJ/mol", "methods_and_checks": ["Single points in def2-TZVPD in PySCF, on ωB97X-D3(BJ) structures (or in a few cases ωB97X-V's) that the learned potential OrbMol-v2 proposed, with harmonic thermal terms. Each is one reaction of free molecules in the gas, which was listed by rule, and the pair may react faster in another way. Against measurements on small molecules, ωB97M-V missed three of our five marks. Its reaction enthalpies are off by 7 kJ/mol on average (8%) in 27 cases with no transition metal, which passed, and by 20 (24%) in 14 with one, which missed. Its 16 rates of abstraction are off threefold on average, which passed. Its 12 other rates are off twentyfold, and their changes between like cases by 106%, which missed. The worst are its only two of transition metals: Ti(NMe2)4 with NH3 is ten million times too slow, for no known reason, and Fe(CO)4 with H2, which changes spin, 20,000 times too fast. Its 20 activation energies are off by 7 kJ/mol (42%), which missed. In that order CCSD(T), which lacks that Ti case, is off by 6%, 16%, elevenfold, eightfold and 21%. Four more cases have no calculated rate. Nearly all the rates are of silanes and germanes, and none is of Mo, W, Ru, Rh or Ir, nor of an exchange between centres, a silylation, an addition to an oxo or a transfer of O."], "members": [{"member": "BBr(CH2CH3)2 + Zn(C2H5)2 → B(CH2CH3)3 + Zn(C2H5)Br", "note": "Its own record has doubts.", "ωB97M-V": -97.3, "PW6B95-D3(BJ)": -97.3, "PBE0-D3(BJ)": -95.5, "r²SCAN-D4": -94.0}, {"member": "BBr2CH2CH3 + Zn(C2H5)2 → BBr(CH2CH3)2 + Zn(C2H5)Br", "note": "Its own record has doubts.", "ωB97M-V": -122.2, "PW6B95-D3(BJ)": -121.3, "PBE0-D3(BJ)": -120.4, "r²SCAN-D4": -118.2}, {"member": "BBr3 + Zn(C2H5)2 → BBr2CH2CH3 + Zn(C2H5)Br", "ωB97M-V": -141.1, "PW6B95-D3(BJ)": -139.5, "PBE0-D3(BJ)": -139.2, "r²SCAN-D4": -136.5}, {"member": "MoBr4 + Zn(C2H5)2 → Mo(C2H5)Br3 + Zn(C2H5)Br (MoBr4 as a triplet) (Mo(C2H5)Br3 as a triplet)", "ωB97M-V": -74.1, "PW6B95-D3(BJ)": -66.2, "PBE0-D3(BJ)": -70.0, "r²SCAN-D4": -64.8}, {"member": "MoO2(C2H5)Br + Zn(C2H5)2 → MoO2(C2H5)2 + Zn(C2H5)Br", "ωB97M-V": -39.5, "PW6B95-D3(BJ)": -38.1, "PBE0-D3(BJ)": -38.7, "r²SCAN-D4": -34.2}, {"member": "MoO2Br2 + Zn(C2H5)2 → MoO2(C2H5)Br + Zn(C2H5)Br", "ωB97M-V": -66.3, "PW6B95-D3(BJ)": -61.6, "PBE0-D3(BJ)": -62.6, "r²SCAN-D4": -56.1}, {"member": "NbBr5 + Zn(C2H5)2 → Nb(C2H5)Br4 + Zn(C2H5)Br", "ωB97M-V": -77.3, "PW6B95-D3(BJ)": -66.6, "PBE0-D3(BJ)": -67.2, "r²SCAN-D4": -60.3}, {"member": "Sc(C2H5)2Br + Zn(C2H5)2 → Sc(C2H5)3 + Zn(C2H5)Br", "ωB97M-V": 67.8, "PW6B95-D3(BJ)": 65.6, "PBE0-D3(BJ)": 67.5, "r²SCAN-D4": 68.5}, {"member": "Sc(C2H5)Br2 + Zn(C2H5)2 → Sc(C2H5)2Br + Zn(C2H5)Br", "ωB97M-V": 46.9, "PW6B95-D3(BJ)": 46.8, "PBE0-D3(BJ)": 47.5, "r²SCAN-D4": 48.5}, {"member": "ScBr3 + Zn(C2H5)2 → Sc(C2H5)Br2 + Zn(C2H5)Br", "ωB97M-V": 14.6, "PW6B95-D3(BJ)": 16.7, "PBE0-D3(BJ)": 16.4, "r²SCAN-D4": 18.8}, {"member": "SiBr4 + Zn(C2H5)2 → SiBr3CH2CH3 + Zn(C2H5)Br", "ωB97M-V": -126.5, "PW6B95-D3(BJ)": -125.2, "PBE0-D3(BJ)": -126.4, "r²SCAN-D4": -123.8}, {"member": "TaBr5 + Zn(C2H5)2 → Ta(C2H5)Br4 + Zn(C2H5)Br", "ωB97M-V": -63.7, "PW6B95-D3(BJ)": -55.8, "PBE0-D3(BJ)": -57.0, "r²SCAN-D4": -52.4}, {"member": "TiBr4 + Zn(C2H5)2 → Ti(C2H5)Br3 + Zn(C2H5)Br", "note": "Its own record has doubts.", "ωB97M-V": -41.2, "PW6B95-D3(BJ)": -30.8, "PBE0-D3(BJ)": -31.1, "r²SCAN-D4": -21.4}, {"member": "WBr5 + Zn(C2H5)2 → W(C2H5)Br4 + Zn(C2H5)Br", "note": "Its own record has doubts.", "ωB97M-V": -102.3, "PW6B95-D3(BJ)": -93.9, "PBE0-D3(BJ)": -94.2, "r²SCAN-D4": -86.4}], "agreement": {"margin": 4.0, "all methods": {"on_each_member's_sign": {"agree": 14, "disagree": 0}, "on_each_pair's_order": {"agree": 86, "disagree": 1, "too_close_to_tell": 4}}, "PW6B95-D3(BJ) against ωB97M-V": {"on_each_member's_sign": {"agree": 14, "disagree": 0}, "on_each_pair's_order": {"agree": 86, "disagree": 0, "too_close_to_tell": 5}, "mean_difference": 3.93, "mean_absolute_difference_as_percent_of_the_mean_size": 5.5, "mean_absolute_difference_in_changes_between_members_as_percent_of_their_mean_size": 6.8}, "PBE0-D3(BJ) against ωB97M-V": {"on_each_member's_sign": {"agree": 14, "disagree": 0}, "on_each_pair's_order": {"agree": 87, "disagree": 0, "too_close_to_tell": 4}, "mean_difference": 3.66, "mean_absolute_difference_as_percent_of_the_mean_size": 4.8, "mean_absolute_difference_in_changes_between_members_as_percent_of_their_mean_size": 5.6}, "r²SCAN-D4 against ωB97M-V": {"on_each_member's_sign": {"agree": 14, "disagree": 0}, "on_each_pair's_order": {"agree": 87, "disagree": 1, "too_close_to_tell": 3}, "mean_difference": 7.85, "mean_absolute_difference_as_percent_of_the_mean_size": 10.2, "mean_absolute_difference_in_changes_between_members_as_percent_of_their_mean_size": 9.7}}}, {"quantity": "the enthalpy of the fastest path's highest saddle over the free reactants at 298 K, in kJ/mol", "methods_and_checks": ["Single points in def2-TZVPD in PySCF, on ωB97X-D3(BJ) structures (or in a few cases ωB97X-V's) that the learned potential OrbMol-v2 proposed, with harmonic thermal terms. Each is one reaction of free molecules in the gas, which was listed by rule, and the pair may react faster in another way. Against measurements on small molecules, ωB97M-V missed three of our five marks. Its reaction enthalpies are off by 7 kJ/mol on average (8%) in 27 cases with no transition metal, which passed, and by 20 (24%) in 14 with one, which missed. Its 16 rates of abstraction are off threefold on average, which passed. Its 12 other rates are off twentyfold, and their changes between like cases by 106%, which missed. The worst are its only two of transition metals: Ti(NMe2)4 with NH3 is ten million times too slow, for no known reason, and Fe(CO)4 with H2, which changes spin, 20,000 times too fast. Its 20 activation energies are off by 7 kJ/mol (42%), which missed. In that order CCSD(T), which lacks that Ti case, is off by 6%, 16%, elevenfold, eightfold and 21%. Four more cases have no calculated rate. Nearly all the rates are of silanes and germanes, and none is of Mo, W, Ru, Rh or Ir, nor of an exchange between centres, a silylation, an addition to an oxo or a transfer of O."], "members": [{"member": "BBr(CH2CH3)2 + Zn(C2H5)2 → B(CH2CH3)3 + Zn(C2H5)Br", "note": "Its own record has doubts.", "ωB97M-V": -3.0, "PW6B95-D3(BJ)": -5.2, "PBE0-D3(BJ)": -5.0, "r²SCAN-D4": -6.0}, {"member": "BBr2CH2CH3 + Zn(C2H5)2 → BBr(CH2CH3)2 + Zn(C2H5)Br", "note": "Its own record has doubts.", "ωB97M-V": -1.6, "PW6B95-D3(BJ)": -5.4, "PBE0-D3(BJ)": -3.9, "r²SCAN-D4": -5.1}, {"member": "BBr3 + Zn(C2H5)2 → BBr2CH2CH3 + Zn(C2H5)Br", "ωB97M-V": 6.8, "PW6B95-D3(BJ)": 1.8, "PBE0-D3(BJ)": 2.8, "r²SCAN-D4": 2.5}, {"member": "MoO2Br2 + Zn(C2H5)2 → MoO2(C2H5)Br + Zn(C2H5)Br", "ωB97M-V": 3.9, "PW6B95-D3(BJ)": -5.1, "PBE0-D3(BJ)": 0.4, "r²SCAN-D4": -2.4}, {"member": "SiBr4 + Zn(C2H5)2 → SiBr3CH2CH3 + Zn(C2H5)Br", "ωB97M-V": 82.2, "PW6B95-D3(BJ)": 69.5, "PBE0-D3(BJ)": 73.2, "r²SCAN-D4": 77.7}, {"member": "TiBr4 + Zn(C2H5)2 → Ti(C2H5)Br3 + Zn(C2H5)Br", "note": "Its own record has doubts.", "ωB97M-V": -1.2, "PW6B95-D3(BJ)": -13.5, "PBE0-D3(BJ)": -5.7, "r²SCAN-D4": 5.7}, {"member": "WBr5 + Zn(C2H5)2 → W(C2H5)Br4 + Zn(C2H5)Br", "note": "Its own record has doubts.", "ωB97M-V": -30.3, "PW6B95-D3(BJ)": -38.6, "PBE0-D3(BJ)": -32.9, "r²SCAN-D4": -33.3}], "agreement": {"margin": 4.0, "all methods": {"on_each_member's_sign": {"agree": 2, "disagree": 1, "too_close_to_tell": 4}, "on_each_pair's_order": {"agree": 13, "disagree": 3, "too_close_to_tell": 5}}, "PW6B95-D3(BJ) against ωB97M-V": {"on_each_member's_sign": {"agree": 2, "disagree": 0, "too_close_to_tell": 5}, "on_each_pair's_order": {"agree": 15, "disagree": 0, "too_close_to_tell": 6}, "mean_difference": -7.61, "mean_absolute_difference_as_percent_of_the_mean_size": 41.3, "mean_absolute_difference_in_changes_between_members_as_percent_of_their_mean_size": 14.5}, "PBE0-D3(BJ) against ωB97M-V": {"on_each_member's_sign": {"agree": 2, "disagree": 0, "too_close_to_tell": 5}, "on_each_pair's_order": {"agree": 17, "disagree": 0, "too_close_to_tell": 4}, "mean_difference": -3.99, "mean_absolute_difference_as_percent_of_the_mean_size": 21.6, "mean_absolute_difference_in_changes_between_members_as_percent_of_their_mean_size": 7.4}, "r²SCAN-D4 against ωB97M-V": {"on_each_member's_sign": {"agree": 2, "disagree": 0, "too_close_to_tell": 5}, "on_each_pair's_order": {"agree": 13, "disagree": 1, "too_close_to_tell": 7}, "mean_difference": -2.53, "mean_absolute_difference_as_percent_of_the_mean_size": 24.4, "mean_absolute_difference_in_changes_between_members_as_percent_of_their_mean_size": 12.1}}}]}